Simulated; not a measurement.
{"series": "Single impacts of an atom at 12 eV on bare Si(100), with buckled dimers (p(2×2)), along the normal, aimed at a point 0.1 Å from the middle of the widest gap between the top atoms", "what_changes": "the projectile", "about": "These values are gathered from the members' own records, and the series may have further members that aren't given here. A pair of members is compared in the methods that have both. The methods disagree on it if two put it in opposite orders, each by more than any stated margin, and it's otherwise too close to tell if one is within that margin. Signs are counted likewise. A percentage is null where the mean size is within the margin. Agreement between methods doesn't show that they're right.", "quantities": [{"quantity": "the share of its energy that the projectile takes away, in %", "methods_and_checks": ["Each value is from one trajectory of a neutral atom into a slab at rest, by Born–Oppenheimer dynamics in VASP in the functional that is named. It hasn't been checked against measurements. The periodic cells are small, which can change what leaves and the damage. Such cells were tested against much larger ones with Ar, on a learned potential. Where either cell lost an atom off its top, both lost as many in about 70%. The counts of broken bonds differed by 28% of their mean. Bonds are judged by distance."], "members": [{"member": "H", "note": "In r²SCAN: The H is reflected, and keeps 10.15 eV (84.6% of its energy). Nothing else leaves within 81 fs. No bond is left broken or new.", "r²SCAN": 84.6}, {"member": "He", "note": "In r²SCAN: The He is reflected, and keeps 7.88 eV (65.7% of its energy). Nothing else leaves within 100 fs. No bond is left broken or new.", "r²SCAN": 65.7}]}, {"quantity": "the projectile's greatest depth beneath the host's highest atom, in Å", "methods_and_checks": ["Each value is from one trajectory of a neutral atom into a slab at rest, by Born–Oppenheimer dynamics in VASP in the functional that is named. It hasn't been checked against measurements."], "members": [{"member": "H", "r²SCAN": 1.86}, {"member": "He", "r²SCAN": 1.7}]}, {"quantity": "the greatest kinetic energy of any of the slab's atoms, in eV", "methods_and_checks": ["Each value is from one trajectory of a neutral atom into a slab at rest, by Born–Oppenheimer dynamics in VASP in the functional that is named. It hasn't been checked against measurements."], "members": [{"member": "H", "r²SCAN": 1.73}, {"member": "He", "r²SCAN": 3.0}]}, {"quantity": "the potential energy at the step with the greatest force on the projectile, in eV", "methods_and_checks": ["Single points in VASP on structures from one r²SCAN trajectory for each member, counted from the slab at rest and the projectile far away. All the methods share those structures, and what an impact leaves is partly chance, so their agreement doesn't make a jump between members a trend. No such energy has been checked against a measurement."], "members": [{"member": "H", "r²SCAN": 11.25, "r²SCAN+rVV10": 11.23, "PBEsol": 11.02, "RPBE": 11.39}, {"member": "He", "r²SCAN": 10.67, "r²SCAN+rVV10": 10.63, "PBEsol": 10.38, "RPBE": 10.97}], "agreement": {"margin": 0.2, "all methods": {"on_each_member's_sign": {"agree": 2, "disagree": 0}, "on_each_pair's_order": {"agree": 1, "disagree": 0}}, "r²SCAN+rVV10 against r²SCAN": {"on_each_member's_sign": {"agree": 2, "disagree": 0}, "on_each_pair's_order": {"agree": 1, "disagree": 0}, "mean_difference": -0.03, "mean_absolute_difference_as_percent_of_the_mean_size": 0.3, "mean_absolute_difference_in_changes_between_members_as_percent_of_their_mean_size": 3.4}, "PBEsol against r²SCAN": {"on_each_member's_sign": {"agree": 2, "disagree": 0}, "on_each_pair's_order": {"agree": 1, "disagree": 0}, "mean_difference": -0.26, "mean_absolute_difference_as_percent_of_the_mean_size": 2.4, "mean_absolute_difference_in_changes_between_members_as_percent_of_their_mean_size": 10.3}, "RPBE against r²SCAN": {"on_each_member's_sign": {"agree": 2, "disagree": 0}, "on_each_pair's_order": {"agree": 1, "disagree": 0}, "mean_difference": 0.22, "mean_absolute_difference_as_percent_of_the_mean_size": 2.0, "mean_absolute_difference_in_changes_between_members_as_percent_of_their_mean_size": 27.6}}}]}